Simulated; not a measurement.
{"formula": "BaRh4Se8", "space_group": "C2/m", "property": "effective masses", "method": {"name": "r²SCAN without spin–orbit coupling or phonons, as the bare bands' conductivity masses, averaged over each edge's carriers at 300 K", "program": "The DFT code and BoltzTraP2 26.3.1", "known_error": "We have no test on the edges of a gap that may lie between d levels, whose masses depend strongly on the functional."}, "notes": ["A carrier's mass is the harmonic mean over directions.", "The distance to the next band is the least at one k-point, among the states within 0.1 eV of the edge.", "Coordinates of k are in the reciprocal axes of the conventional cell."], "structure": {"cell": {"a": 16.044, "b": 3.797, "c": 11.581, "beta": 128.58}, "sites": [["Ba", "2a", 0, 0, 0], ["Rh", "4i", 0.1329, 0, 0.4637], ["Rh", "4i", 0.3342, 0, 0.1779], ["Se", "4i", 0.0477, 0, 0.7647], ["Se", "4i", 0.2979, 0, 0.9316], ["Se", "4i", 0.3347, 0, 0.6532], ["Se", "4i", 0.3957, 0, 0.4296]], "relaxed_in": "r²SCAN", "starting_structure": "a guess, made by putting other elements into another crystal's structure, and relaxing or resizing it with learned potentials"}, "values": {"electron_mass_mₑ": 0.64, "electron_masses_by_direction_mₑ": {"at 7° from c": 0.37, "along b": 0.65, "at 7° from the normal to the bc plane": 2.4}, "electron_density_of_states_mass_mₑ": 1.3, "effective_density_of_conduction_states_at_300_K_per_cm3": 3.5e+19, "conduction_bottom_at": "near k = (0, 0.36, 0.5)", "distance_to_the_next_conduction_band_eV": 0.28, "hole_mass_mₑ": 0.77, "hole_masses_by_direction_mₑ": {"at 4° from c": 0.31, "along b": 2.6, "at 4° from the normal to the bc plane": 3.3}, "hole_density_of_states_mass_mₑ": 1.9, "effective_density_of_valence_states_at_300_K_per_cm3": 6.5e+19, "valence_top_at": "near k = (1, 0.04, 0)", "distance_to_the_next_valence_band_eV": 0.03}, "ground_state": {"method": "r²SCAN", "program": "dft", "energy_above_hull_meV_per_atom": 0, "magnetic_order": "none"}, "notes_on_the_results": {"notes": ["The remaining notes are on the crystal's structure and ground state.", "At its size, the gap in r²SCAN is typically 20 to 40% too narrow, by our tests, and can be under half the real one."]}, "run_times": {"this_property": ["r²SCAN single point with band energies, 6 runs (13 atoms, 96 k-points): from 14 s (bands at 62 k-points) to 29 s (bands at 320 k-points) on 16 vCPUs (AMD EPYC), summing to 2.1 min.", "r²SCAN single point with band energies (13 atoms, 96 k-points, bands at 2 k-points): 11 s on 4 vCPUs (AMD EPYC).", "BoltzTraP2, band interpolation and Boltzmann transport (13 atoms, 7 bands, 657 irreducible k-points): 35 s on 4 vCPUs (AMD EPYC).", "Together these used 37 vCPU-minutes."]}}